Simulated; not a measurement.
{"property": "how strain changes a point defect's energies", "host": "rutile SnO2", "formula": "SnO2", "defect": "Ta on a site of Sn", "symbol": "Ta_Sn", "method": "Plane-wave PAW DFT, in a supercell of 120 sites with one k-point away from Γ, Gaussian smearing of 0.01 eV and no symmetry, at 0 K and without vibrations, dispersion or spin–orbit coupling. Each charge starts from its own lowest site, structure and spin, which a search of many sites, rebonded shapes and random moves had found in r²SCAN and HSE06, without strain and with an older build. HSE06 relaxed the atoms to 0.005 eV/Å without strain, and to 0.01 at each strain of the series. DD-r²SCAN and r²SCAN each moved the atoms again, without strain. Each method has its own lattice and elastic constants, and its cutoff's middle is 510 eV in HSE06, 570 eV in DD-r²SCAN and 570 eV in r²SCAN. DD-r²SCAN is a dielectric-dependent global hybrid on r²SCAN, whose 24.3% of exact exchange is the inverse of r²SCAN's optical permittivity. G₀W₀ gives only the slope of the host's gap, on r²SCAN's orbitals and lattice and among 4×4×4 k-points, and warned that its gap or screening isn't converged. Each relaxed cell was searched for lower electronic states. A strained one starts from the unstrained structure and magnetic order, so another form may come lower under strain. Dipoles come from the stress less the perfect supercell's, averaged over the defect's own symmetry. Charged formation energies have Kumagai and Oba's correction, with r²SCAN's static permittivity and its slope in the strain. Their dipoles take the band edge's own slope, in place of the program's estimated offset.", "known_error": "Against measurements, and as a share of their mean size, HSE06 missed the volumes of 12 dopants in Si, Ge, GaAs and diamond by 20% on average, the pressure shifts of 16 levels in Si, Ge, GaAs and InP by 19%, and the traceless dipoles of 6 defects in Si and diamond by 26%, with every clear sign right. Most of those levels' shifts are largely the band's own. No other host was checked, and so no oxide or nitride.", "definitions": "Strain and stress are positive in tension. The conventional cell's a lies along x and its b in the plane of x and y, and tensors are listed as xx, yy, zz, yz, xz and xy. The elastic dipole is minus the formation energy's slope in the strain, with the atoms' chemical potentials fixed. The relaxation volume is that energy's slope in the pressure, where 1 Å³ is 6.24 meV/GPa. It's the crystal's change of volume at a fixed number of sites. An atom's listed neighbours are only its nearest, and may leave out bonds that are over about a tenth longer. A charged defect's values depend on where its electrons go, and have the Fermi level tied to the valence band's top unless they name the conduction band. Where a strain splits either edge, dipoles and slopes take its mean, while the series takes the highest valence state and the lowest conduction one. Under biaxial strain the crystal is a film on the named plane with a free face, and under uniaxial stress a bar along the named direction with free sides, both by linear elasticity. The values hold only for the printed form and its copies under the host's symmetry. Any form on an unlike site or along an unlike bond wasn't strained, though it can lie close in energy and have slopes of the other sign.", "notes": [], "host_crystal": {"space_group": "P4_2/mnm", "a_b_c_Å": {"HSE06": [4.755, 4.755, 3.188], "DD-r²SCAN": [4.721, 4.721, 3.172], "r²SCAN": [4.76, 4.76, 3.201]}, "volume_per_atom_Å3": {"HSE06": 12.01, "DD-r²SCAN": 11.78, "r²SCAN": 12.08}, "bulk_modulus_GPa": {"HSE06": 206, "DD-r²SCAN": 227, "r²SCAN": 203}, "elastic_constants_in_HSE06_GPa": {"C11": 259, "C12": 173, "C13": 155, "C33": 454, "C44": 101, "C66": 206}, "band_gap_eV": {"HSE06": 2.94, "DD-r²SCAN": 4.32, "r²SCAN": 1.78}, "gap_under_pressure_meV_per_GPa": {"HSE06": 55.0, "DD-r²SCAN": 53.7, "r²SCAN": 53.5, "G₀W₀": 69.0}, "dipole_to_add_per_unit_charge_for_the_conduction_band_in_HSE06_eV": [10.5, 10.5, 15.2, 0.0, 0.0, 0.0]}, "states": [{"charge": 1, "net_spin_μB": 0, "structure_in_HSE06": {"point_group_within_0.1_Å": "mmm", "in_words": "One Ta has 6 O at 1.99 to 2.00 Å, and lies on a site of Sn, which in the perfect crystal has 6 neighbours at a mean 2.06 Å.", "nearest_atoms_Å": ["Ta 0.00 0.00 0.00", "O -0.91 0.91 1.52", "O 0.91 -0.91 -1.52", "O 0.91 -0.91 1.52", "O 1.42 1.42 0.00", "O -0.91 0.91 -1.52", "O -1.42 -1.42 0.00"]}, "Bader_charges_and_volumes_in_HSE06": "Ta +3.16 e and 9.0 Å³; the perfect host's O -1.32 e and 13.1 Å³; the perfect host's Sn +2.64 e and 9.8 Å³", "elastic_dipole_eV": {"HSE06": [-2.9, -2.9, -3.8, 0.0, 0.0, -2.4], "DD-r²SCAN": [-2.8, -2.8, -3.5, 0.0, 0.0, -2.3], "r²SCAN": [-3.0, -3.0, -3.8, 0.0, 0.0, -2.2]}, "relaxation_volume_Å3": {"HSE06": -2.3, "DD-r²SCAN": -2.0, "r²SCAN": -2.5}, "relaxation_volume_with_the_Fermi_level_at_the_conduction_band_Å3": {"HSE06": 6.5, "DD-r²SCAN": 6.6, "r²SCAN": 6.1}, "slopes_of_the_formation_energy": {"meV_per_%_of_biaxial_strain": {"(0 0 1)": {"HSE06": 31, "DD-r²SCAN": 31, "r²SCAN": 32}}, "meV_per_%_of_strain_under_uniaxial_stress": {"[1 0 0]": {"HSE06": 7, "DD-r²SCAN": 6, "r²SCAN": 6}}}}], "agreement_of_the_methods": "Each of the defect's volumes and slopes has 3 methods. Of the 3 that aren't close to zero, they agree on every sign, and their range is a median 7% of the largest size.", "series_in_HSE06": {"hydrostatic_pressure": {"volume_change_%": [-1.5, 0.0, 1.5], "pressure_GPa": [3.22, 0.0, -2.96], "band_gap_eV": [3.117, 2.944, 2.778], "charge_+1": {"change_in_formation_energy_meV": [-44, 0, 44], "the_same_at_the_conduction_band_meV": [128, 0, -122], "mean_distance_from_Ta_to_its_6_nearest_O_Å": [1.987, 1.994, 2.001]}}, "biaxial_strain_on_(0 0 1)": {"strain_%": [-2.0, -1.0, 0.0, 1.0, 2.0], "stress_GPa": [-6.99, -3.38, 0.0, 3.14, 6.02], "volume_change_per_unit_strain": 1.32, "band_gap_eV": [3.184, 3.058, 2.944, 2.844, 2.76], "rise_of_the_valence_top_beyond_its_mean_slope_meV": [-8, -2, 0, -2, -9], "charge_+1": {"change_in_formation_energy_meV": [-66, -31, 0, 28, 52], "the_same_at_the_conduction_band_meV": [173, 82, 0, -72, -132], "mean_distance_from_Ta_to_its_6_nearest_O_Å": [1.985, 1.989, 1.994, 1.999, 2.003]}}, "uniaxial_stress_along_[1 0 0]": {"strain_%": [-1.0, 0.0, 1.0], "stress_GPa": [-1.34, 0.0, 1.36], "volume_change_per_unit_strain": 0.27, "band_gap_eV": [2.968, 2.944, 2.923], "charge_+1": {"change_in_formation_energy_meV": [-8, 0, 4], "the_same_at_the_conduction_band_meV": [15, 0, -17], "mean_distance_from_Ta_to_its_6_nearest_O_Å": [1.993, 1.994, 1.995]}}}, "run_times": ["HSE06 relaxation and search for lower states of the perfect supercell, in the DFT code (120 atoms): 27 s on one H200.", "HSE06 relaxation and search for lower states, in the DFT code (120 atoms): 25 s on one H100.", "HSE06 relaxations and searches for lower states under strain of the perfect supercell, in the DFT code, 2 runs (120 atoms): 42 to 43 s each on one H200.", "HSE06 relaxations and searches for lower states under strain of the perfect supercell, in the DFT code (120 atoms): 67 s on one H100.", "HSE06 relaxations and searches for lower states under strain, in the DFT code (120 atoms): 146 s on one H100.", "DD-r²SCAN relaxation and search for lower states of the perfect supercell, in the DFT code (120 atoms): 31 s on one H200.", "DD-r²SCAN relaxation and search for lower states, in the DFT code (120 atoms): 42 s on one H100.", "r²SCAN relaxation and search for lower states of the perfect supercell, in the DFT code (120 atoms): 69 s on 8 vCPUs (AMD EPYC).", "r²SCAN relaxation and search for lower states, in the DFT code (120 atoms): 151 s on 8 vCPUs (Intel Xeon)."]}